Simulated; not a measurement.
{"material": "amorphous Si₅₈Y₄₂ oxide", "family": "silicate, aluminate and oxynitride glasses", "design": {"Al": 0, "Mg": 0, "Sr": 0, "La": 0, "Y": 42, "Sc": 0, "Ta": 0, "Ti": 0, "nitrogen": 0}, "nominal_atomic_percent": {"Si": 20.79, "Y": 15.05, "O": 64.16}, "method": "One small cell of this glass, which a learned potential quenched from the melt. r²SCAN in the DFT code relaxed the atoms without spin, in a cell whose volume the potential had set, and HSE06 was run on the result. A gap lies between a cell's highest filled and lowest empty levels at Γ, so tail and defect states count. The formation energy is from the elements' crystals and O₂ and N₂ molecules, with no correction. The quench is many orders of magnitude faster than any real melt's, and the glass has no hydrogen or pores, so a deposited film may be denser or lighter. This composition may crystallise or unmix when it is really melted.", "check_against_measurements": "None of these values has been checked against measurements.", "atoms_in_the_cell": {"O": 52, "Si": 17, "Y": 12}, "shows_crystalline_order": false, "formation_energy_ev_per_atom": -3.278, "r2scan_gap_ev": 4.921, "hse06_gap_ev": 6.02, "relaxation": {"converged": true, "steps": 6, "energy_change_ev": -0.078, "largest_force_left_ev_per_angstrom": 0.025}, "structure_from_the_learned_potential": {"cubic_cell_side_angstrom": 10.395, "positions_angstrom": {"O": [[2.152, 9.934, 5.154], [5.341, 7.204, 1.041], [8.204, 3.31, 6.123], [6.345, 6.946, 5.913], [3.615, 3.473, 8.102], [2.053, 1.607, 2.94], [7.117, 3.785, 8.626], [8.436, 8.493, 1.08], [4.507, 1.169, 1.973], [8.696, 5.886, 0.206], [3.98, 3.478, 3.011], [5.265, 7.769, 8.847], [8.506, 0.318, 10.248], [5.721, 5.462, 3.062], [9.967, 9.339, 8.245], [8.886, 6.546, 4.771], [10.137, 7.002, 2.317], [8.423, 6.479, 7.785], [9.467, 2.55, 1.726], [10.377, 10.312, 1.683], [4.446, 5.442, 9.679], [7.458, 9.499, 8.007], [6.466, 3.122, 3.788], [0.3, 7.404, 10.297], [8.524, 4.688, 2.725], [2.637, 0.406, 0.343], [10.094, 8.657, 4.508], [5.086, 0.82, 9.74], [0.753, 6.352, 6.891], [6.046, 3.611, 1.155], [1.922, 4.862, 9.85], [0.819, 1.322, 9.17], [3.371, 6.589, 2.631], [2.895, 7.469, 5.929], [4.281, 1.474, 4.614], [7.164, 9.304, 5.192], [0.289, 2.642, 6.796], [9.209, 1.114, 5.017], [10.16, 3.41, 4.329], [3.392, 2.865, 0.217], [9.852, 3.546, 9.221], [7.815, 0.261, 2.503], [1.121, 6.378, 4.277], [5.972, 4.313, 6.437], [0.833, 4.267, 2.025], [2.994, 9.534, 7.699], [2.745, 4.855, 5.696], [2.938, 7.659, 10.267], [5.478, 7.979, 3.595], [6.106, 1.72, 6.869], [4.726, 9.185, 5.88], [8.831, 1.387, 8.011]], "Si": [[3.634, 1.853, 3.19], [1.888, 6.194, 5.737], [4.926, 6.85, 2.575], [9.852, 3.796, 2.752], [9.358, 7.21, 0.855], [4.427, 7.102, 10.072], [3.05, 9.059, 6.126], [5.901, 8.29, 5.125], [10.135, 7.141, 3.968], [10.205, 2.239, 8.324], [6.886, 3.103, 7.176], [9.585, 2.572, 5.591], [3.347, 4.15, 9.509], [8.772, 10.095, 1.356], [4.005, 1.283, 0.402], [5.543, 3.839, 2.64], [8.699, 10.282, 8.685]], "Y": [[7.36, 5.074, 4.65], [8.018, 3.767, 0.386], [5.349, 10.049, 8.024], [1.579, 9.396, 9.406], [4.009, 3.244, 6.045], [10.274, 5.71, 8.724], [0.548, 0.16, 3.882], [1.107, 2.087, 0.881], [6.373, 5.985, 7.995], [6.906, 0.94, 4.277], [8.774, 8.18, 6.48], [1.77, 6.137, 1.392]]}}, "structure_relaxed_by_dft": {"cubic_cell_side_angstrom": 10.395, "positions_angstrom": {"O": [[2.122, 9.974, 5.205], [5.346, 7.193, 1.049], [8.221, 3.361, 6.131], [6.324, 6.967, 5.929], [3.625, 3.48, 8.08], [2.073, 1.606, 2.925], [7.105, 3.768, 8.625], [8.422, 8.473, 1.036], [4.547, 1.193, 1.95], [8.657, 5.85, 0.198], [3.989, 3.481, 3.022], [5.273, 7.772, 8.861], [8.508, 0.319, 10.25], [5.714, 5.473, 3.097], [9.972, 9.318, 8.283], [8.872, 6.568, 4.782], [10.101, 6.98, 2.305], [8.405, 6.462, 7.768], [9.496, 2.521, 1.773], [10.389, 10.254, 1.651], [4.455, 5.445, 9.668], [7.475, 9.495, 7.997], [6.475, 3.133, 3.794], [0.276, 7.346, 10.284], [8.546, 4.675, 2.732], [2.663, 0.419, 0.34], [10.083, 8.68, 4.472], [5.115, 0.854, 9.72], [0.721, 6.372, 6.896], [6.044, 3.649, 1.175], [1.927, 4.842, 9.842], [0.836, 1.288, 9.157], [3.363, 6.568, 2.622], [2.853, 7.489, 5.948], [4.313, 1.471, 4.587], [7.133, 9.312, 5.18], [0.287, 2.67, 6.823], [9.204, 1.154, 5.023], [10.193, 3.431, 4.35], [3.412, 2.872, 0.202], [9.864, 3.489, 9.274], [7.836, 0.238, 2.501], [1.098, 6.4, 4.278], [5.964, 4.316, 6.431], [0.843, 4.257, 2.025], [3.012, 9.551, 7.723], [2.708, 4.875, 5.69], [2.94, 7.643, 10.28], [5.433, 7.99, 3.606], [6.149, 1.713, 6.83], [4.701, 9.194, 5.89], [8.847, 1.361, 7.999]], "Si": [[3.659, 1.848, 3.168], [1.854, 6.217, 5.739], [4.909, 6.847, 2.579], [9.877, 3.781, 2.767], [9.33, 7.175, 0.836], [4.435, 7.102, 10.077], [3.03, 9.078, 6.149], [5.873, 8.304, 5.131], [10.111, 7.16, 3.949], [10.211, 2.208, 8.339], [6.881, 3.107, 7.169], [9.595, 2.605, 5.605], [3.36, 4.153, 9.49], [8.782, 10.065, 1.346], [4.031, 1.294, 0.386], [5.543, 3.85, 2.658], [8.709, 10.266, 8.693]], "Y": [[7.356, 5.088, 4.654], [8.018, 3.716, 0.421], [5.368, 10.051, 8.027], [1.594, 9.387, 9.432], [3.999, 3.274, 6.005], [10.261, 5.659, 8.713], [0.55, 0.175, 3.863], [1.129, 2.129, 0.848], [6.359, 5.974, 8.005], [6.919, 0.953, 4.271], [8.769, 8.172, 6.482], [1.754, 6.143, 1.372]]}}, "run_times": ["a learned potential's quench at 7 K/ps in LAMMPS, 4 melts to a run, 4 runs (399 atoms): 2,358 to 3,654 s each on 4 vCPUs (AMD EPYC).", "a learned potential's quench of 6 small cells in LAMMPS (81 atoms): 161 s on 4 vCPUs (Intel Xeon).", "r²SCAN relaxation, 6 runs (78 to 81 atoms): 40 to 55 s each on 16 vCPUs (AMD EPYC, Intel Xeon).", "r²SCAN single point, 6 runs (78 to 81 atoms): 6 to 11 s each on 16 vCPUs (AMD EPYC, Intel Xeon).", "HSE06 single point, 6 runs (78 to 81 atoms): 20 to 54 s each on 16 vCPUs (Intel Xeon)."]}